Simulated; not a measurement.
{"formula": "GaTaO4", "space_group": "Pbcn", "property": "orbital make-up of the electronic states", "method": {"name": "r²SCAN, with Löwdin's projections of the states", "program": "our DFT code", "known_error": "In our tests on 61 crystals, our DFT code and VASP agreed within 0.05 eV on a centre and 1 point on a share nine times in ten, but another choice of orbitals often changes a share by 10 to 60% of itself, and typically moves a centre by 0.1 eV, or by 0.3 for an early metal's d and 0.7 for a metal's p."}, "notes": ["Our DFT code projects the states on free atoms' orbitals, made orthogonal by Löwdin's method, and our own script averages over energy, so counts and shares are approximate.", "A shell's centre is the mean energy of the middle 80% of its filled states, over all its element's atoms, and its marks are the means around their 10% and 90% points. Its count includes its share of the bonds, so a formally empty shell has one too.", "What a shell has below the lowest energy that is counted, as in the 2s bands of N, O and F, is left out, so its count can be short.", "Energies are from the valence-band top, and states are counted down to −12 eV, or −17 for Ga 4s. A shell may have gaps between its marks, so its centre is a mean and needn't be a level. Weight in a distant band can pull a mark far out, and the centre too.", "The shares of the highest filled and the lowest empty state are means over any states that are degenerate with them. Those within 0.3 eV can differ, since a flatter band nearby can outweigh that state.", "The rest of the states lies in shells that aren't named, such as most elements' outer s, or in no orbital, as between the atoms. Most metals' empty p shells aren't projected on, so their neighbours' counts and shares take in part of that weight.", "These states are calculated without spin–orbit coupling, which would split Ta 5d.", "The remaining notes are on the crystal's structure and ground state.", "In a wide-gap oxide of Ti, V, Nb, Ta, Mo or W, the gap in r²SCAN is typically 0 to 15% below the measured edge of absorption, by our tests."], "caution": "The crystal's structure or ground state is in some doubt; see the notes after the results.", "structure": {"cell": {"a": 4.504, "b": 11.585, "c": 4.851}, "sites": [["Ga", "4c", 0, 0.0667, 0.25], ["Ta", "4c", 0, 0.3297, 0.25], ["O", "8d", 0.2298, 0.191, 0.0752], ["O", "8d", 0.2411, 0.0599, 0.5819]], "relaxed_in": "r²SCAN", "starting_structure": "a guess, made by putting other elements into another crystal's structure, and relaxing or resizing it with learned potentials"}, "values": {"filled_shells": {"Ga 4s": {"electrons_per_atom": 0.5, "centre_eV": -5.97, "lower_mark_eV": -6.5, "upper_mark_eV": -3.4}, "Ga 4p": {"electrons_per_atom": 0.7, "centre_eV": -4.04, "lower_mark_eV": -5.6, "upper_mark_eV": -1.8}, "Ta 5d": {"electrons_per_atom": 2.2, "centre_eV": -3.67, "lower_mark_eV": -5.9, "upper_mark_eV": -1.4}, "O 2p": {"electrons_per_atom": 4.9, "centre_eV": -2.46, "lower_mark_eV": -5.3, "upper_mark_eV": -0.5}}, "shares_within_0.3_eV_of_the_valence_band_top_percent": {"O 2p": 96, "Ta 5d": 2, "the rest": 1}, "shares_within_0.3_eV_of_the_conduction_band_bottom_percent": {"Ta 5d": 71, "Ga 4s": 16, "O 2p": 11, "Ga 4p": 1, "the rest": 2}, "shares_of_the_highest_filled_state_percent": {"O 2p": 99, "the rest": 1}, "shares_of_the_lowest_empty_state_percent": {"Ta 5d": 71, "Ga 4s": 18, "O 2p": 9, "the rest": 2}}, "ground_state": {"method": "r²SCAN", "program": "our DFT code", "energy_above_hull_meV_per_atom": 18, "magnetic_order": "none"}, "notes_on_the_results": {"notes": ["The remaining notes are on the crystal's structure and ground state.", "The crystal lies 18 meV per atom above another structure of this formula, one built by analogy with a form of InTaO₄, in space group P2/c."]}, "run_times": {"this_property": ["Our DFT code, r²SCAN single point with density of states (24 atoms, 90 k-points, 720-point k-mesh for the density of states): 36 s on 16 vCPUs (AMD EPYC)."]}}